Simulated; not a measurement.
{"series": "Selective deposition: MoCp₂H₂ [bis(cyclopentadienyl)dihydridomolybdenum] on a layer of each inhibitor on amorphous Al₂O₃ with 7.2 OH per nm²", "what_changes": "the inhibitor", "about": "These values are gathered from the members' own records, and the series may have further members that aren't given here. A pair of members is compared in the methods that have both. The methods disagree on it if two put it in opposite orders, each by more than any stated margin, and it's otherwise too close to tell if one is within that margin. Signs are counted likewise. A percentage is null where the mean size is within the margin. Agreement between methods doesn't show that they're right.", "quantities": [{"quantity": "the whole precursor's adsorption energy on the full layer, in eV", "methods_and_checks": ["Plane-wave PAW DFT on slabs in the DFT code. Learned potentials proposed the structures, r²SCAN+rVV10 converged them, and any other method is a single point on those. Energies have no zero-point terms. Each member has the fastest of its searched reactions, by transition-state theory at 250 °C and 10 Pa, so the sort can change along the series. A product can fall back until its by-product leaves, or until a further step uses it up, which is assumed to take a second. An H atom that splits off an arriving molecule on a metal is assumed not to return. The layer is one packing in a small periodic cell, on an ideal slab, and a missing molecule repeats in every cell. A real layer has a range of gaps, and boundaries and dirt, and can spread aside to make room. A co-reactant can also change it, as by hydrolysing a silane's remaining ligands. So these numbers don't say whether a real film grows. No barrier in a layer has been checked against a measurement. Forty cases on layers were searched again, from another seed and with twice the effort. In r²SCAN+rVV10, 76 bound states moved by 0.06 eV on average (5% of the binding), and three were lower by 0.2 to 0.9 eV. 126 reactions' tops moved by 0.15 eV (13% of their mean distance from the gas's level): 12 were lower by 0.2 to 1.3 eV, and 14 higher by 0.2 to 1.0. So the fastest rate at 250 °C moved over a hundredfold on 17 of 75 faces. Both searches share their potentials and their rules for sites, and can miss the same path. These are calculated steps on ideal slabs, and no forecast of whether or where a film grows, even where the methods agree. A rule that we built on such steps called 22 of 50 published cases of selective deposition rightly (44%), where always saying “no selectivity” gets 25."], "members": [{"member": "SiMe₂(NMe₂)₂ [bis(dimethylamino)dimethylsilane]", "r²SCAN+rVV10": -0.59, "rev-vdW-DF2": -0.54, "optB88-vdW": -0.78, "HSE06-D3(BJ)": -0.64, "ωB97M-V": -0.69}, {"member": "SiMe₃(NMe₂) [(dimethylamino)trimethylsilane]", "r²SCAN+rVV10": -0.64, "rev-vdW-DF2": -0.59, "optB88-vdW": -0.86, "HSE06-D3(BJ)": -0.74, "ωB97M-V": -0.77}]}, {"quantity": "the energy of the fastest reaction's top on the full layer, from the reactants, in eV", "methods_and_checks": ["Plane-wave PAW DFT on slabs in the DFT code. Learned potentials proposed the structures, r²SCAN+rVV10 converged them, and any other method is a single point on those. Energies have no zero-point terms. Each member has the fastest of its searched reactions, by transition-state theory at 250 °C and 10 Pa, so the sort can change along the series. A product can fall back until its by-product leaves, or until a further step uses it up, which is assumed to take a second. An H atom that splits off an arriving molecule on a metal is assumed not to return. The layer is one packing in a small periodic cell, on an ideal slab, and a missing molecule repeats in every cell. A real layer has a range of gaps, and boundaries and dirt, and can spread aside to make room. A co-reactant can also change it, as by hydrolysing a silane's remaining ligands. So these numbers don't say whether a real film grows. No barrier in a layer has been checked against a measurement. Forty cases on layers were searched again, from another seed and with twice the effort. In r²SCAN+rVV10, 76 bound states moved by 0.06 eV on average (5% of the binding), and three were lower by 0.2 to 0.9 eV. 126 reactions' tops moved by 0.15 eV (13% of their mean distance from the gas's level): 12 were lower by 0.2 to 1.3 eV, and 14 higher by 0.2 to 1.0. So the fastest rate at 250 °C moved over a hundredfold on 17 of 75 faces. Both searches share their potentials and their rules for sites, and can miss the same path. These are calculated steps on ideal slabs, and no forecast of whether or where a film grows, even where the methods agree. A rule that we built on such steps called 22 of 50 published cases of selective deposition rightly (44%), where always saying “no selectivity” gets 25."], "members": [{"member": "SiMe₂(NMe₂)₂ [bis(dimethylamino)dimethylsilane]", "note": "O–H* + MoCp₂H₂ → O–MoH₂(C₅H₅)* + CpH. Somewhere on its path other bonds changed too, or an inhibitor was pushed up.", "r²SCAN+rVV10": 1.98, "rev-vdW-DF2": 2.09, "optB88-vdW": 1.69, "HSE06-D3(BJ)": 2.05, "ωB97M-V": 2.11}, {"member": "SiMe₃(NMe₂) [(dimethylamino)trimethylsilane]", "note": "O–[C₃H₉Si]* + MoCp₂H₂ → O–MoH(C₅H₅)₂* + [C₃H₉Si]H, where the inhibitor's group is in square brackets. Its top is a constrained structure, and no saddle.", "r²SCAN+rVV10": 2.82, "rev-vdW-DF2": 2.98, "optB88-vdW": 2.6, "HSE06-D3(BJ)": 2.92, "ωB97M-V": 2.7}]}, {"quantity": "the whole precursor's adsorption energy on the layer with one molecule missing, in eV", "methods_and_checks": ["Plane-wave PAW DFT on slabs in the DFT code. Learned potentials proposed the structures, r²SCAN+rVV10 converged them, and any other method is a single point on those. Energies have no zero-point terms. Each member has the fastest of its searched reactions, by transition-state theory at 250 °C and 10 Pa, so the sort can change along the series. A product can fall back until its by-product leaves, or until a further step uses it up, which is assumed to take a second. An H atom that splits off an arriving molecule on a metal is assumed not to return. The layer is one packing in a small periodic cell, on an ideal slab, and a missing molecule repeats in every cell. A real layer has a range of gaps, and boundaries and dirt, and can spread aside to make room. A co-reactant can also change it, as by hydrolysing a silane's remaining ligands. So these numbers don't say whether a real film grows. No barrier in a layer has been checked against a measurement. Forty cases on layers were searched again, from another seed and with twice the effort. In r²SCAN+rVV10, 76 bound states moved by 0.06 eV on average (5% of the binding), and three were lower by 0.2 to 0.9 eV. 126 reactions' tops moved by 0.15 eV (13% of their mean distance from the gas's level): 12 were lower by 0.2 to 1.3 eV, and 14 higher by 0.2 to 1.0. So the fastest rate at 250 °C moved over a hundredfold on 17 of 75 faces. Both searches share their potentials and their rules for sites, and can miss the same path. These are calculated steps on ideal slabs, and no forecast of whether or where a film grows, even where the methods agree. A rule that we built on such steps called 22 of 50 published cases of selective deposition rightly (44%), where always saying “no selectivity” gets 25."], "members": [{"member": "SiMe₂(NMe₂)₂ [bis(dimethylamino)dimethylsilane]", "r²SCAN+rVV10": -1.11, "rev-vdW-DF2": -1.02, "optB88-vdW": -1.29, "HSE06-D3(BJ)": -1.25, "ωB97M-V": -1.24}, {"member": "SiMe₃(NMe₂) [(dimethylamino)trimethylsilane]", "r²SCAN+rVV10": -0.88, "rev-vdW-DF2": -0.78, "optB88-vdW": -1.08, "HSE06-D3(BJ)": -1.02, "ωB97M-V": -1.0}]}, {"quantity": "the energy of the fastest reaction's top on the layer with one molecule missing, from the reactants, in eV", "methods_and_checks": ["Plane-wave PAW DFT on slabs in the DFT code. Learned potentials proposed the structures, r²SCAN+rVV10 converged them, and any other method is a single point on those. Energies have no zero-point terms. Each member has the fastest of its searched reactions, by transition-state theory at 250 °C and 10 Pa, so the sort can change along the series. A product can fall back until its by-product leaves, or until a further step uses it up, which is assumed to take a second. An H atom that splits off an arriving molecule on a metal is assumed not to return. The layer is one packing in a small periodic cell, on an ideal slab, and a missing molecule repeats in every cell. A real layer has a range of gaps, and boundaries and dirt, and can spread aside to make room. A co-reactant can also change it, as by hydrolysing a silane's remaining ligands. So these numbers don't say whether a real film grows. No barrier in a layer has been checked against a measurement. Forty cases on layers were searched again, from another seed and with twice the effort. In r²SCAN+rVV10, 76 bound states moved by 0.06 eV on average (5% of the binding), and three were lower by 0.2 to 0.9 eV. 126 reactions' tops moved by 0.15 eV (13% of their mean distance from the gas's level): 12 were lower by 0.2 to 1.3 eV, and 14 higher by 0.2 to 1.0. So the fastest rate at 250 °C moved over a hundredfold on 17 of 75 faces. Both searches share their potentials and their rules for sites, and can miss the same path. These are calculated steps on ideal slabs, and no forecast of whether or where a film grows, even where the methods agree. A rule that we built on such steps called 22 of 50 published cases of selective deposition rightly (44%), where always saying “no selectivity” gets 25."], "members": [{"member": "SiMe₂(NMe₂)₂ [bis(dimethylamino)dimethylsilane]", "note": "O–H* + MoCp₂H₂ → O–MoH₂(C₅H₅)* + CpH.", "r²SCAN+rVV10": 0.89, "rev-vdW-DF2": 0.9, "optB88-vdW": 0.59, "HSE06-D3(BJ)": 1.03, "ωB97M-V": 1.3}, {"member": "SiMe₃(NMe₂) [(dimethylamino)trimethylsilane]", "note": "O–H* + MoCp₂H₂ → O–MoH₂(C₅H₅)* + CpH.", "r²SCAN+rVV10": 1.4, "rev-vdW-DF2": 1.48, "optB88-vdW": 1.06, "HSE06-D3(BJ)": 1.44, "ωB97M-V": 1.66}]}]}